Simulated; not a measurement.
{"material": "Fm-3m CaF₂(110) on F-43m CdTe(110)", "family": "junctions of semiconductors and insulators", "design": {"substrate": "CdTe", "film": "CaF2", "fit": 1}, "method": "One abrupt interface between two stoichiometric slabs in vacuum, at 0 K, with the film strained to the substrate. Indices are on the axes of each space group's standard setting. Each crystal was relaxed beforehand in r²SCAN+rVV10 in VASP. The learned potential PET-MAD ranked its faces and endings, and with D3 chose the arrangement, and but for magnetic metals and some other magnets set the film's thinning and inner displacements and each slab's far face, which DFT holds as they are. r²SCAN+rVV10 in our DFT code (PAW, 480 eV, dipole correction) relaxed up to 6 Å on each side of the interface, and the same atoms of each slab alone, for up to three pairs of endings. The values are those of the pair with the highest work of separation less the cost of its two cuts, which is the potential's less what the bare slabs gain in DFT. Band edges are those of the unstrained bulk crystals in HSE06, plus any spin–orbit shift from r²SCAN in VASP, lined up by the atoms' potentials in each slab's middle, and followed to the interface along any field there.", "check_against_measurements": {"summary": "The valence offsets were compared with published measurements on 103 pairs, whatever face was measured, and the conduction offsets on 40, many of them derived from measured gaps. They were 0.91 and 0.93 eV off (root mean square). Half of the valence offsets were within 0.38 eV, but 19 missed by over 1 eV, and the worst by 3.9 eV. Sorted afterwards, those with a face that is said to be made neutral by a partly filled plane, or with a warning of a field, did no better than predicting no change, and those with a gap of over 6 eV were about 1.2 eV off. The work and the dipole are unchecked. About a fifth of the library was added after this comparison: most of its magnets, ordered alloys and semimetals, every crystal of over 24 atoms, and those with Pr, Nd or a noble gas.", "properties": {"valence offset": {"bar": "missed, with a mean error in a change of 0.92 eV, against a bar of 0.35 and 1.76 for predicting no change", "least_change_taken_as_resolved": "0.95 eV"}, "conduction offset": {"bar": "missed, with a mean error in a change of 0.70 eV, against a bar of 0.35 and 1.42 for predicting no change", "least_change_taken_as_resolved": "0.95 eV"}}}, "known_limit": "Our DFT code often warns that a k-mesh, which is shifted off Γ, lacks the crystal's symmetry. For 107 bulk crystals with that warning, the HSE06 gaps were within 0.1 eV of VASP's. Its effect on the slabs is untested.", "warnings": ["Nothing tests how far the two crystals would react in time, or whether this interface could be grown. Other faces, endings or oxygen contents can give very different values."], "substrate": {"formula": "CdTe", "space_group": "F-43m", "lattice_lengths_A": [6.527, 6.527, 6.527], "face": "(110)", "cells_in_the_ending": 1, "outer_planes_before_relaxing": "CdTe, CdTe at 2.3 Å", "on_the_relaxed_bare_face": "each element's outermost atom lies at a depth of 0.0 Å for Te and 0.8 Å for Cd", "hse06_gap_eV": 1.29, "r2scan_rvv10_gap_without_spin_orbit_coupling_eV": 1.17, "spin_orbit_coupling_included": true, "bare_ionisation_energy_eV": 5.46, "bare_electron_affinity_eV": 4.17}, "film": {"formula": "CaF2", "space_group": "Fm-3m", "lattice_lengths_A": [5.427, 5.427, 5.427], "face": "(110)", "cells_in_the_ending": 1, "outer_planes_before_relaxing": "CaF₂, CaF₂ at 1.9 Å", "on_the_relaxed_bare_face": "each element's outermost atom lies at a depth of 0.0 Å for F and 0.2 Å for Ca", "note": "The lattice lengths are the unstrained crystal's, and the bare levels the strained film's.", "hse06_gap_eV": 9.49, "r2scan_rvv10_gap_without_spin_orbit_coupling_eV": 7.94, "spin_orbit_coupling_included": false, "bare_ionisation_energy_eV": 8.77, "bare_electron_affinity_eV": -0.72}, "fit": "3 cells of CaF₂(110) on 2 of CdTe(110), with [1-1-2] along [001], in 60.2 Å² and 130 atoms; the film is strained by −1.8% and −1.8% in the plane and +1.7% along its normal", "values": {"valence_offset_eV": -4.54, "conduction_offset_eV": 3.66, "work_of_separation_J_per_m2": 0.26, "shortest_distance_across_A": 2.26, "interface_dipole_eV": -1.23, "alignment": "straddling (type I), with the lower conduction edge in CdTe and the higher valence edge in CdTe"}, "standard_errors": {}, "definitions": {"valence_offset_eV": "The film's valence edge less the substrate's.", "conduction_offset_eV": "The film's conduction edge less the substrate's.", "work_of_separation_J_per_m2": "The energy to part the interface into two relaxed slabs, with the film still strained.", "shortest_distance_across_A": "The shortest distance between an atom of the substrate and one of the film.", "interface_dipole_eV": "How far joining raises the film's levels against the substrate's, from where a common vacuum level puts them."}, "search": ["the learned potential PET-MAD, with D3's dispersion, relaxed 32 placings, and has a work of separation of 0.34 J/m² for this one", "CdTe ends, before relaxing and in one cell of its face, in CdTe, CdTe at 2.3 Å", "CaF₂ ends, before relaxing and in one cell of its face, in CaF₂, CaF₂ at 1.9 Å"], "other_endings": [], "bonding": "shortest distance across 2.26 Å (F–Cd, the film's atom first); contacts within 1.17 times their covalent radii and 0.7 Å of both atoms' shortest: F–Cd 1.7 per nm² at 2.26 Å, Ca–Te 3.3 per nm² at 3.24–3.57 Å", "structure": {"cell_A": [[0.0, 6.527, 0.0], [-9.23, 0.0, 0.0], [0.0, 0.0, 56.0]], "symbols": "Cd Te Cd Te Cd Te Cd Te Cd Te Cd Te Cd Te Cd Te Cd Te Cd Te Cd Te Cd Te Cd Te Cd Te Cd Te Cd Te Cd Te Cd Te Cd Te Cd Te Ca F F Ca F F Ca F F Ca F F Ca F F Ca F F Ca F F Ca F F Ca F F Ca F F Ca F F Ca F F Ca F F Ca F F Ca F F Ca F F Ca F F Ca F F Ca F F Ca F F Ca F F Ca F F Ca F F Ca F F Ca F F Ca F F Ca F F Ca F F Ca F F Ca F F", "substrate_atoms": 40, "positions_from_the_learned_potential_A": [[-2.31, 3.73, 8.1], [-4.62, 5.04, 7.3], [-4.62, 6.46, 9.72], [-2.31, 1.58, 9.85], [-2.31, 3.26, 12.11], [-4.62, 4.9, 12.11], [-4.62, 6.53, 14.42], [-2.31, 1.63, 14.42], [-2.31, 3.26, 16.72], [-4.62, 4.9, 16.72], [-4.62, 0.0, 19.03], [-2.31, 1.63, 19.03], [-2.31, 3.26, 21.34], [-4.62, 4.9, 21.34], [-4.62, 0.0, 23.65], [-2.31, 1.63, 23.65], [-2.28, 3.36, 25.9], [-4.62, 4.93, 25.97], [-4.69, 0.24, 28.12], [-2.37, 1.79, 28.18], [-6.93, 3.73, 8.1], [-0.0, 5.04, 7.3], [-0.0, 6.46, 9.72], [-6.93, 1.58, 9.85], [-6.92, 3.26, 12.11], [0.0, 4.9, 12.11], [-9.23, 6.53, 14.42], [-6.92, 1.63, 14.42], [-6.92, 3.26, 16.72], [-9.23, 4.9, 16.72], [0.0, 0.0, 19.03], [-6.92, 1.63, 19.03], [-6.92, 3.26, 21.34], [0.0, 4.9, 21.34], [0.0, 0.0, 23.65], [-6.92, 1.63, 23.65], [-6.87, 3.21, 26.0], [-9.16, 4.91, 25.96], [-0.03, 0.3, 28.01], [-6.94, 1.83, 28.4], [-1.16, 5.04, 48.52], [-8.11, 5.01, 48.69], [-0.36, 2.9, 48.7], [-1.16, 1.78, 46.8], [-1.92, 3.96, 46.7], [-0.4, 6.12, 46.7], [-1.16, 5.05, 44.75], [-8.07, 5.06, 44.78], [-0.4, 2.86, 44.78], [-1.16, 1.78, 42.82], [-1.92, 3.97, 42.82], [-0.4, 6.12, 42.82], [-1.16, 5.05, 40.87], [-8.08, 5.06, 40.87], [-0.4, 2.86, 40.87], [-1.16, 1.78, 38.92], [-1.92, 3.97, 38.92], [-0.4, 6.12, 38.92], [-1.16, 5.05, 36.97], [-8.08, 5.06, 36.97], [-0.4, 2.86, 36.97], [-1.12, 1.77, 35.05], [-1.98, 3.98, 35.0], [-0.41, 6.1, 35.01], [-1.24, 4.96, 33.06], [-8.21, 5.15, 32.93], [-0.43, 2.86, 33.13], [-1.18, 1.8, 31.16], [-1.96, 3.93, 31.16], [-0.19, 6.22, 30.24], [-4.24, 0.69, 48.52], [-1.95, 0.66, 48.69], [-3.44, 5.08, 48.7], [-4.24, 3.96, 46.8], [-5.0, 6.14, 46.7], [-3.47, 1.77, 46.7], [-4.24, 0.69, 44.75], [-1.92, 0.71, 44.78], [-3.48, 5.03, 44.78], [-4.24, 3.96, 42.82], [-5.0, 6.15, 42.82], [-3.48, 1.77, 42.82], [-4.24, 0.69, 40.87], [-1.92, 0.71, 40.87], [-3.48, 5.03, 40.87], [-4.24, 3.96, 38.92], [-5.0, 6.15, 38.92], [-3.48, 1.77, 38.92], [-4.24, 0.69, 36.97], [-1.92, 0.71, 36.97], [-3.48, 5.03, 36.97], [-4.27, 3.97, 35.05], [-4.99, 6.16, 35.03], [-3.42, 1.77, 35.02], [-4.16, 0.75, 33.14], [-1.82, 0.63, 33.0], [-3.6, 5.08, 32.97], [-4.25, 3.85, 31.15], [-4.99, 5.81, 30.16], [-3.52, 1.7, 31.21], [-7.31, 2.87, 48.52], [-5.03, 2.83, 48.69], [-6.52, 0.73, 48.7], [-7.31, 6.13, 46.8], [-8.08, 1.79, 46.7], [-6.55, 3.95, 46.7], [-7.31, 2.87, 44.75], [-5.0, 2.88, 44.78], [-6.55, 0.68, 44.78], [-7.31, 6.13, 42.82], [-8.08, 1.8, 42.82], [-6.55, 3.95, 42.82], [-7.31, 2.87, 40.87], [-5.0, 2.88, 40.87], [-6.55, 0.68, 40.87], [-7.31, 6.13, 38.92], [-8.08, 1.8, 38.92], [-6.55, 3.95, 38.92], [-7.31, 2.87, 36.97], [-5.0, 2.88, 36.97], [-6.55, 0.68, 36.97], [-7.32, 6.13, 34.99], [-8.03, 1.76, 34.96], [-6.6, 3.97, 34.97], [-7.33, 2.88, 33.02], [-5.0, 2.87, 33.13], [-6.39, 0.55, 32.93], [-7.26, 6.12, 31.07], [-8.19, 1.66, 31.36], [-6.51, 4.0, 31.23]], "relaxed_positions_A": [[-2.31, 3.73, 8.1], [-4.62, 5.04, 7.3], [-4.62, 6.46, 9.72], [-2.31, 1.58, 9.85], [-2.31, 3.26, 12.11], [-4.62, 4.9, 12.11], [-4.62, 6.53, 14.42], [-2.31, 1.63, 14.42], [-2.31, 3.26, 16.72], [-4.62, 4.9, 16.72], [-4.62, 0.0, 19.03], [-2.31, 1.63, 19.03], [-2.31, 3.26, 21.34], [-4.62, 4.9, 21.34], [-4.62, 0.0, 23.65], [-2.31, 1.63, 23.65], [-2.34, 3.31, 25.92], [-4.62, 4.96, 26.02], [-4.66, 0.25, 28.21], [-2.3, 1.74, 28.24], [-6.93, 3.73, 8.1], [-0.0, 5.04, 7.3], [-0.0, 6.46, 9.72], [-6.93, 1.58, 9.85], [-6.92, 3.26, 12.11], [0.0, 4.9, 12.11], [-9.23, 6.53, 14.42], [-6.92, 1.63, 14.42], [-6.92, 3.26, 16.72], [-9.23, 4.9, 16.72], [0.0, 0.0, 19.03], [-6.92, 1.63, 19.03], [-6.92, 3.26, 21.34], [0.0, 4.9, 21.34], [0.0, 0.0, 23.65], [-6.92, 1.63, 23.65], [-6.81, 3.19, 25.98], [-9.17, 4.81, 25.89], [0.04, 0.42, 27.64], [-6.94, 1.84, 28.42], [-1.16, 5.08, 48.54], [-8.11, 5.04, 48.72], [-0.36, 2.94, 48.73], [-1.16, 1.82, 46.83], [-1.92, 4.0, 46.73], [-0.39, 6.16, 46.73], [-1.16, 5.08, 44.78], [-8.07, 5.1, 44.81], [-0.4, 2.89, 44.81], [-1.16, 1.82, 42.85], [-1.92, 4.01, 42.85], [-0.4, 6.16, 42.85], [-1.16, 5.08, 40.9], [-8.07, 5.09, 40.9], [-0.4, 2.89, 40.9], [-1.16, 1.82, 38.94], [-1.92, 4.01, 38.94], [-0.4, 6.16, 38.94], [-1.16, 5.08, 36.99], [-8.07, 5.09, 36.99], [-0.4, 2.89, 36.99], [-1.14, 1.82, 35.07], [-1.96, 4.04, 35.01], [-0.4, 6.16, 35.06], [-1.2, 5.05, 32.99], [-8.14, 5.11, 33.1], [-0.43, 2.9, 33.16], [-1.2, 1.76, 31.28], [-2.03, 3.87, 31.23], [-0.39, 6.12, 31.0], [-4.23, 0.73, 48.54], [-1.95, 0.69, 48.72], [-3.44, 5.12, 48.73], [-4.23, 3.99, 46.83], [-5.0, 6.18, 46.73], [-3.47, 1.81, 46.73], [-4.23, 0.73, 44.78], [-1.92, 0.75, 44.81], [-3.47, 5.07, 44.81], [-4.24, 3.99, 42.85], [-5.0, 6.18, 42.85], [-3.47, 1.81, 42.85], [-4.24, 0.73, 40.9], [-1.92, 0.74, 40.9], [-3.47, 5.07, 40.9], [-4.24, 3.99, 38.94], [-5.0, 6.18, 38.94], [-3.47, 1.81, 38.94], [-4.24, 0.73, 36.99], [-1.92, 0.74, 36.99], [-3.47, 5.07, 36.99], [-4.25, 4.01, 35.06], [-5.0, 6.19, 35.08], [-3.45, 1.82, 35.08], [-4.19, 0.77, 33.19], [-1.9, 0.7, 33.15], [-3.62, 5.12, 32.99], [-4.28, 3.86, 31.2], [-5.04, 5.83, 30.23], [-3.58, 1.69, 31.26], [-7.31, 2.9, 48.54], [-5.03, 2.87, 48.72], [-6.51, 0.77, 48.73], [-7.31, 6.17, 46.83], [-8.08, 1.82, 46.73], [-6.55, 3.99, 46.73], [-7.31, 2.91, 44.78], [-4.99, 2.92, 44.81], [-6.55, 0.72, 44.81], [-7.31, 6.17, 42.85], [-8.07, 1.83, 42.85], [-6.55, 3.98, 42.85], [-7.31, 2.91, 40.9], [-5.0, 2.92, 40.9], [-6.55, 0.72, 40.9], [-7.31, 6.17, 38.94], [-8.07, 1.83, 38.94], [-6.55, 3.98, 38.94], [-7.31, 2.91, 36.99], [-5.0, 2.92, 36.99], [-6.55, 0.72, 36.99], [-7.33, 6.15, 35.03], [-8.03, 1.8, 35.02], [-6.57, 3.99, 35.05], [-7.33, 2.89, 33.08], [-5.01, 2.89, 33.18], [-6.43, 0.59, 33.0], [-7.35, 6.13, 31.18], [-8.18, 1.72, 31.36], [-6.53, 4.04, 31.31]], "largest_force_eV_per_A": 0.057}, "run_times": ["structure search with the learned potential PET-MAD and D3 (130 atoms): 235 s on 16 vCPUs (AMD EPYC).", "r²SCAN+rVV10 potentials and edges of a bulk crystal in our DFT code, 2 runs (2 to 3 atoms): 4 to 9 s each on 16 vCPUs (AMD EPYC, Intel Xeon).", "HSE06 band edges of a bulk crystal in our DFT code, 2 runs (2 to 3 atoms): 5 to 9 s each on 16 vCPUs (AMD EPYC, Intel Xeon).", "r²SCAN+rVV10 relaxation of a slab in our DFT code, 3 runs (40 to 130 atoms): 30 to 702 s each on 16 vCPUs (AMD EPYC).", "r²SCAN+rVV10 single point of a slab in our DFT code, 3 runs (40 to 130 atoms): 22 to 162 s each on 16 vCPUs (AMD EPYC, Intel Xeon)."]}